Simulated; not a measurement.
{"material": "Pnma MoO₃(100) on Pna2₁ CdP₂(100)", "family": "junctions of semiconductors and insulators", "design": {"substrate": "CdP2", "film": "MoO3", "fit": 1}, "method": "One abrupt interface between two stoichiometric slabs in vacuum, at 0 K, with the film strained to the substrate. Indices are on the axes of each space group's standard setting. Each crystal was relaxed beforehand in r²SCAN+rVV10 in VASP. The learned potential PET-MAD ranked its faces and endings, and with D3 chose the arrangement, and but for magnetic metals and some other magnets set the film's thinning and inner displacements and each slab's far face, which DFT holds as they are. r²SCAN+rVV10 in our DFT code (PAW, 480 eV, dipole correction) relaxed up to 6 Å on each side of the interface, and the same atoms of each slab alone, for up to three pairs of endings. The values are those of the pair with the highest work of separation less the cost of its two cuts, which is the potential's less what the bare slabs gain in DFT. Band edges are those of the unstrained bulk crystals in HSE06, plus any spin–orbit shift from r²SCAN in VASP, lined up by the atoms' potentials in each slab's middle, and followed to the interface along any field there.", "check_against_measurements": {"summary": "The valence offsets were compared with published measurements on 103 pairs, whatever face was measured, and the conduction offsets on 40, many of them derived from measured gaps. They were 0.91 and 0.93 eV off (root mean square). Half of the valence offsets were within 0.38 eV, but 19 missed by over 1 eV, and the worst by 3.9 eV. Sorted afterwards, those with a face that is said to be made neutral by a partly filled plane, or with a warning of a field, did no better than predicting no change, and those with a gap of over 6 eV were about 1.2 eV off. The work and the dipole are unchecked. About a fifth of the library was added after this comparison: most of its magnets, ordered alloys and semimetals, every crystal of over 24 atoms, and those with Pr, Nd or a noble gas.", "properties": {"valence offset": {"bar": "missed, with a mean error in a change of 0.92 eV, against a bar of 0.35 and 1.76 for predicting no change", "least_change_taken_as_resolved": "0.95 eV"}, "conduction offset": {"bar": "missed, with a mean error in a change of 0.70 eV, against a bar of 0.35 and 1.42 for predicting no change", "least_change_taken_as_resolved": "0.95 eV"}}}, "warnings": ["Nothing tests how far the two crystals would react in time, or whether this interface could be grown. Other faces, endings or oxygen contents can give very different values."], "caution": "Some of these results are doubtful; see the notes after them.", "substrate": {"formula": "CdP2", "space_group": "Pna2_1", "lattice_lengths_A": [9.919, 5.402, 5.17], "face": "(100)", "cells_in_the_ending": 1, "outer_planes_before_relaxing": "Cd, P at 0.3 Å, P₂ at 1.5 Å, P at 2.7 Å", "on_the_relaxed_bare_face": "each element's outermost atom lies at a depth of 0.0 Å for P and 0.3 Å for Cd", "hse06_gap_eV": 2.12, "r2scan_rvv10_gap_without_spin_orbit_coupling_eV": 1.6, "spin_orbit_coupling_included": true, "bare_ionisation_energy_eV": 5.06, "bare_electron_affinity_eV": 2.94}, "film": {"formula": "MoO3", "space_group": "Pnma", "lattice_lengths_A": [13.616, 3.687, 3.901], "face": "(100)", "cells_in_the_ending": 1, "outer_planes_before_relaxing": "O, MoO at 1.8 Å, O at 2.2 Å", "on_the_relaxed_bare_face": "each element's outermost atom lies at a depth of 0.0 Å for O and 1.7 Å for Mo", "note": "The lattice lengths are the unstrained crystal's, and the bare levels the strained film's.", "hse06_gap_eV": 3.2, "r2scan_rvv10_gap_without_spin_orbit_coupling_eV": 2.25, "spin_orbit_coupling_included": true, "bare_ionisation_energy_eV": 9.43, "bare_electron_affinity_eV": 6.23}, "fit": "2 cells of MoO₃(100) on 1 of CdP₂(100), with [01-1] along [001], in 27.9 Å² and 72 atoms; the film is strained by +2.1% and −4.9% in the plane and +1.2% along its normal", "values": {"valence_offset_eV": -1.77, "conduction_offset_eV": -0.69, "work_of_separation_J_per_m2": 0.65, "shortest_distance_across_A": 2.34, "interface_dipole_eV": 2.59, "alignment": "staggered (type II), with the lower conduction edge in MoO₃ and the higher valence edge in CdP₂"}, "standard_errors": {}, "definitions": {"valence_offset_eV": "The film's valence edge less the substrate's.", "conduction_offset_eV": "The film's conduction edge less the substrate's.", "work_of_separation_J_per_m2": "The energy to part the interface into two relaxed slabs, with the film still strained.", "shortest_distance_across_A": "The shortest distance between an atom of the substrate and one of the film.", "interface_dipole_eV": "How far joining raises the film's levels against the substrate's, from where a common vacuum level puts them."}, "search": ["the learned potential PET-MAD, with D3's dispersion, relaxed 32 placings, and has a work of separation of 0.82 J/m² for this one", "CdP₂ ends, before relaxing and in one cell of its face, in Cd, P at 0.3 Å, P₂ at 1.5 Å, P at 2.7 Å", "MoO₃ ends, before relaxing and in one cell of its face, in O, MoO at 1.8 Å, O at 2.2 Å"], "other_endings": [], "bonding": "shortest distance across 2.34 Å (O–Cd, the film's atom first); contacts within 1.17 times their covalent radii and 0.7 Å of both atoms' shortest: O–Cd 7.2 per nm² at 2.34–2.36 Å", "structure": {"cell_A": [[5.17, 0.0, 0.0], [0.0, 5.402, 0.0], [0.0, 0.0, 53.76]], "symbols": "Cd P P P P Cd Cd P P P P Cd Cd P P P P Cd Cd P P P P Cd O Mo O O O O Mo O O Mo O O O O Mo O O Mo O O O O Mo O O Mo O O O O Mo O O Mo O O O O Mo O O Mo O O O O Mo O", "substrate_atoms": 24, "positions_from_the_learned_potential_A": [[2.79, 0.64, 7.34], [4.52, 2.5, 7.06], [3.41, 3.84, 8.35], [0.71, 1.5, 8.5], [1.79, 3.02, 9.61], [0.01, 4.85, 9.95], [2.59, 2.16, 11.84], [4.38, 0.32, 12.18], [3.36, 4.18, 13.3], [0.77, 1.23, 13.42], [1.79, 5.08, 14.55], [0.0, 3.24, 14.88], [2.59, 0.54, 16.8], [4.38, 2.38, 17.14], [3.36, 3.93, 18.26], [0.77, 1.48, 18.38], [1.79, 3.02, 19.51], [0.0, 4.86, 19.84], [2.6, 2.16, 21.77], [4.37, 0.31, 22.06], [3.34, 4.18, 23.19], [0.8, 1.17, 23.31], [1.91, 5.18, 24.52], [0.13, 3.29, 24.72], [4.94, 0.39, 46.7], [4.9, 0.44, 45.04], [3.67, 1.7, 44.73], [1.13, 1.67, 44.53], [2.4, 3.03, 42.58], [5.01, 2.98, 42.4], [3.84, 4.29, 42.09], [3.79, 4.33, 40.42], [3.78, 1.62, 39.8], [3.83, 1.59, 38.13], [2.48, 3.07, 37.83], [5.0, 3.1, 37.62], [3.72, 1.71, 35.71], [1.06, 1.73, 35.49], [4.91, 3.24, 35.2], [4.95, 3.21, 33.53], [4.96, 0.51, 32.91], [4.93, 0.54, 31.25], [3.77, 1.89, 30.91], [1.22, 1.74, 30.63], [2.45, 3.16, 28.64], [5.06, 3.15, 28.7], [3.86, 4.39, 28.23], [4.01, 4.24, 26.53], [2.36, 3.09, 46.7], [2.31, 3.14, 45.04], [1.08, 4.4, 44.73], [3.72, 4.37, 44.53], [4.98, 0.33, 42.58], [2.43, 0.28, 42.4], [1.26, 1.58, 42.09], [1.21, 1.63, 40.42], [1.2, 4.32, 39.8], [1.24, 4.29, 38.13], [5.07, 0.37, 37.83], [2.41, 0.4, 37.62], [1.14, 4.42, 35.71], [3.65, 4.44, 35.49], [2.33, 0.53, 35.2], [2.37, 0.5, 33.53], [2.38, 3.21, 32.91], [2.34, 3.24, 31.25], [1.07, 4.48, 30.92], [3.67, 4.58, 30.67], [5.02, 0.46, 28.65], [2.47, 0.44, 28.21], [1.22, 1.74, 28.23], [0.95, 2.0, 26.56]], "relaxed_positions_A": [[2.79, 0.64, 7.34], [4.52, 2.5, 7.06], [3.41, 3.84, 8.35], [0.71, 1.5, 8.5], [1.79, 3.02, 9.61], [0.01, 4.85, 9.95], [2.59, 2.16, 11.84], [4.38, 0.32, 12.18], [3.36, 4.18, 13.3], [0.77, 1.23, 13.42], [1.79, 5.08, 14.55], [0.0, 3.24, 14.88], [2.59, 0.54, 16.8], [4.38, 2.38, 17.14], [3.36, 3.93, 18.26], [0.77, 1.48, 18.38], [1.79, 3.02, 19.51], [0.0, 4.86, 19.84], [2.56, 2.13, 21.76], [4.32, 0.29, 22.09], [3.31, 4.16, 23.23], [0.76, 1.17, 23.33], [1.82, 5.12, 24.52], [0.05, 3.24, 24.83], [5.06, 0.28, 46.62], [5.02, 0.33, 44.96], [3.79, 1.59, 44.65], [1.25, 1.55, 44.45], [2.52, 2.92, 42.5], [5.13, 2.87, 42.32], [3.97, 4.17, 42.01], [3.91, 4.22, 40.34], [3.9, 1.51, 39.72], [3.95, 1.48, 38.05], [2.6, 2.96, 37.75], [5.12, 2.99, 37.54], [3.84, 1.6, 35.63], [1.18, 1.62, 35.42], [5.03, 3.12, 35.12], [5.08, 3.09, 33.45], [5.08, 0.4, 32.83], [5.1, 0.38, 31.16], [3.86, 1.82, 30.88], [1.27, 1.67, 30.6], [2.48, 3.11, 28.71], [5.07, 3.11, 28.69], [3.78, 4.46, 28.26], [4.0, 4.25, 26.57], [2.48, 2.98, 46.62], [2.43, 3.03, 44.96], [1.2, 4.29, 44.65], [3.84, 4.26, 44.45], [5.1, 0.21, 42.5], [2.55, 0.17, 42.32], [1.38, 1.47, 42.01], [1.33, 1.52, 40.34], [1.32, 4.21, 39.72], [1.36, 4.18, 38.05], [5.19, 0.26, 37.75], [2.53, 0.28, 37.54], [1.26, 4.3, 35.63], [3.77, 4.32, 35.42], [2.45, 0.42, 35.12], [2.49, 0.39, 33.45], [2.5, 3.1, 32.83], [2.52, 3.08, 31.17], [1.13, 4.38, 30.88], [3.69, 4.54, 30.6], [5.06, 0.41, 28.73], [2.48, 0.4, 28.25], [1.15, 1.8, 28.27], [0.97, 1.98, 26.57]], "largest_force_eV_per_A": 0.052}, "notes_on_the_results": {"warnings": ["The joined cell has next to no gap in r²SCAN, so the offsets depend on how the states there are filled."]}, "run_times": ["structure search with the learned potential PET-MAD and D3 (72 atoms): 235 s on 16 vCPUs (AMD EPYC).", "r²SCAN+rVV10 potentials and edges of a bulk crystal in our DFT code, 2 runs (12 to 16 atoms): 6 to 7 s each on 16 vCPUs (AMD EPYC).", "HSE06 band edges of a bulk crystal in our DFT code, 2 runs (12 to 16 atoms): 13 s each on 16 vCPUs (AMD EPYC, Intel Xeon).", "r²SCAN+rVV10 relaxation of a slab in our DFT code, 3 runs (24 to 72 atoms): 91 to 376 s each on 16 vCPUs (AMD EPYC, Intel Xeon).", "r²SCAN+rVV10 single point of a slab in our DFT code, 3 runs (24 to 72 atoms): 8 to 46 s each on 16 vCPUs (AMD EPYC)."]}